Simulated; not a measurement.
{"series": "Wet etching by HF with acetic acid, with 3 further water molecules: SiF₃ bound to another Si through O", "what_changes": "the group that leaves", "about": "These values are gathered from the members' own records, and the series may have further members that aren't given here. A pair of members is compared in the methods that have both. The methods disagree on it if two put it in opposite orders, each by more than any stated margin, and it's otherwise too close to tell if one is within that margin. Signs are counted likewise. A percentage is null where the mean size is within the margin. Agreement between methods doesn't show that they're right.", "quantities": [{"quantity": "the free-energy barrier at 25 °C, in kJ/mol, as the largest rise from the separate reactants, their complex or an intermediate", "methods_and_checks": ["Each cluster is a free molecule, whose name gives the bond that breaks after a dash, or as atoms 1 and 2 of its SMILES, and one step's rate isn't a film's etch rate. The functionals' values are def2-TZVPD single points by PySCF 2.15.1, in SMD water unless another continuum is named, on B3LYP-D4's structures, which a learned potential proposed, and with B3LYP-D4's vibrations. Any CCSD(T) is Psi4 1.11's DLPNO, with MP2's correction to the basis limit and ωB97M-V's solvation. The separate reactants are the cluster alone, and the etchant with its waters, each at 1 mol/L but for water, which is pure. Every method's barrier is along the path whose top is the lowest found by ωB97M-V, though it may start from a minimum beside that path, and every method's highest free energy is on that same path, which needn't be the lowest by the other methods. These calculations missed their check against measurements. ωB97M-V's barriers are 13 kJ/mol (17%) off on average for molecules in water, and order 49 of 53 clearly different pairs rightly, but its differences are about as far off as the measured ones are large. Against films' etch rates it's 27 kJ/mol (30%) off for Si, Ge and their compounds, and 44 (54%) too low for metals' oxides. It orders only 24 of 35 clear pairs of films rightly, and wrongly makes nitride faster than silica in dilute HF, and Ge slower than Si in H₂O₂.", "The etchant's parts start together, and the cost of bringing them together from a dilute bath is left out."], "members": [{"member": "SiF₃–OSiH₃", "note": "Associative. Its zero leaves out the coming together of C₂H₄O₂ and HF from a dilute bath, whose free energy is +5 kJ/mol by ωB97M-V at 1 mol/L, from three waters round each.", "ωB97M-V": 28.0, "PBE0-D3(BJ)": 30.9, "r²SCAN-D4": 23.7, "LC-ωPBE-D3(BJ)": 30.2, "ωB97M-V in C-PCM": 38.7}, {"member": "SiF₃–OSi(OH)₃", "note": "Associative. Its zero leaves out the coming together of C₂H₄O₂ and HF from a dilute bath, whose free energy is +5 kJ/mol by ωB97M-V at 1 mol/L, from three waters round each.", "ωB97M-V": 25.1, "PBE0-D3(BJ)": 27.6, "r²SCAN-D4": 19.4, "LC-ωPBE-D3(BJ)": 28.3, "ωB97M-V in C-PCM": 33.6}], "agreement": {"margin": 4.0, "all methods": {"on_each_member's_sign": {"agree": 2, "disagree": 0}, "on_each_pair's_order": {"agree": 0, "disagree": 0, "too_close_to_tell": 1}}, "PBE0-D3(BJ) against ωB97M-V": {"on_each_member's_sign": {"agree": 2, "disagree": 0}, "on_each_pair's_order": {"agree": 0, "disagree": 0, "too_close_to_tell": 1}, "mean_difference": 2.7, "mean_absolute_difference_as_percent_of_the_mean_size": 10.2, "mean_absolute_difference_in_changes_between_members_as_percent_of_their_mean_size": null}, "r²SCAN-D4 against ωB97M-V": {"on_each_member's_sign": {"agree": 2, "disagree": 0}, "on_each_pair's_order": {"agree": 0, "disagree": 0, "too_close_to_tell": 1}, "mean_difference": -5.0, "mean_absolute_difference_as_percent_of_the_mean_size": 18.8, "mean_absolute_difference_in_changes_between_members_as_percent_of_their_mean_size": null}, "LC-ωPBE-D3(BJ) against ωB97M-V": {"on_each_member's_sign": {"agree": 2, "disagree": 0}, "on_each_pair's_order": {"agree": 0, "disagree": 0, "too_close_to_tell": 1}, "mean_difference": 2.7, "mean_absolute_difference_as_percent_of_the_mean_size": 10.2, "mean_absolute_difference_in_changes_between_members_as_percent_of_their_mean_size": null}, "ωB97M-V in C-PCM against ωB97M-V": {"on_each_member's_sign": {"agree": 2, "disagree": 0}, "on_each_pair's_order": {"agree": 0, "disagree": 0, "too_close_to_tell": 1}, "mean_difference": 9.6, "mean_absolute_difference_as_percent_of_the_mean_size": 36.2, "mean_absolute_difference_in_changes_between_members_as_percent_of_their_mean_size": null}}}, {"quantity": "the path's highest free energy above the separate reactants at 25 °C, in kJ/mol", "methods_and_checks": ["Each cluster is a free molecule, whose name gives the bond that breaks after a dash, or as atoms 1 and 2 of its SMILES, and one step's rate isn't a film's etch rate. The functionals' values are def2-TZVPD single points by PySCF 2.15.1, in SMD water unless another continuum is named, on B3LYP-D4's structures, which a learned potential proposed, and with B3LYP-D4's vibrations. Any CCSD(T) is Psi4 1.11's DLPNO, with MP2's correction to the basis limit and ωB97M-V's solvation. The separate reactants are the cluster alone, and the etchant with its waters, each at 1 mol/L but for water, which is pure. Every method's barrier is along the path whose top is the lowest found by ωB97M-V, though it may start from a minimum beside that path, and every method's highest free energy is on that same path, which needn't be the lowest by the other methods. These calculations missed their check against measurements. ωB97M-V's barriers are 13 kJ/mol (17%) off on average for molecules in water, and order 49 of 53 clearly different pairs rightly, but its differences are about as far off as the measured ones are large. Against films' etch rates it's 27 kJ/mol (30%) off for Si, Ge and their compounds, and 44 (54%) too low for metals' oxides. It orders only 24 of 35 clear pairs of films rightly, and wrongly makes nitride faster than silica in dilute HF, and Ge slower than Si in H₂O₂.", "The etchant's parts start together, and the cost of bringing them together from a dilute bath is left out."], "members": [{"member": "SiF₃–OSiH₃", "ωB97M-V": 24.9, "PBE0-D3(BJ)": 30.9, "r²SCAN-D4": 21.0, "LC-ωPBE-D3(BJ)": 27.5, "ωB97M-V in C-PCM": 38.7}, {"member": "SiF₃–OSi(OH)₃", "ωB97M-V": 25.1, "PBE0-D3(BJ)": 27.6, "r²SCAN-D4": 19.4, "LC-ωPBE-D3(BJ)": 28.3, "ωB97M-V in C-PCM": 33.6}], "agreement": {"margin": 4.0, "all methods": {"on_each_member's_sign": {"agree": 2, "disagree": 0}, "on_each_pair's_order": {"agree": 0, "disagree": 0, "too_close_to_tell": 1}}, "PBE0-D3(BJ) against ωB97M-V": {"on_each_member's_sign": {"agree": 2, "disagree": 0}, "on_each_pair's_order": {"agree": 0, "disagree": 0, "too_close_to_tell": 1}, "mean_difference": 4.25, "mean_absolute_difference_as_percent_of_the_mean_size": 17.0, "mean_absolute_difference_in_changes_between_members_as_percent_of_their_mean_size": null}, "r²SCAN-D4 against ωB97M-V": {"on_each_member's_sign": {"agree": 2, "disagree": 0}, "on_each_pair's_order": {"agree": 0, "disagree": 0, "too_close_to_tell": 1}, "mean_difference": -4.8, "mean_absolute_difference_as_percent_of_the_mean_size": 19.2, "mean_absolute_difference_in_changes_between_members_as_percent_of_their_mean_size": null}, "LC-ωPBE-D3(BJ) against ωB97M-V": {"on_each_member's_sign": {"agree": 2, "disagree": 0}, "on_each_pair's_order": {"agree": 0, "disagree": 0, "too_close_to_tell": 1}, "mean_difference": 2.9, "mean_absolute_difference_as_percent_of_the_mean_size": 11.6, "mean_absolute_difference_in_changes_between_members_as_percent_of_their_mean_size": null}, "ωB97M-V in C-PCM against ωB97M-V": {"on_each_member's_sign": {"agree": 2, "disagree": 0}, "on_each_pair's_order": {"agree": 0, "disagree": 0, "too_close_to_tell": 1}, "mean_difference": 11.2, "mean_absolute_difference_as_percent_of_the_mean_size": 44.6, "mean_absolute_difference_in_changes_between_members_as_percent_of_their_mean_size": null}}}]}